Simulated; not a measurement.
{"reaction": "MoO2F2 + H2O2 → MoO2(OOH)F + HF", "what": "Protolysis in the gas: the OOH of H2O2 takes the place of F on Mo, and that leaves with its H.", "about": "One reaction of two uncharged molecules in the gas. The first is a precursor for atomic layer or chemical vapour deposition, a fragment of one or the product of its earlier exchanges, and the other a co-reactant, etchant, by-product or radical that it may meet. Such reactions run where doses overlap, and are only analogues of those on a surface. The reaction was listed by rule, so the same pair may react faster in another way, and its molecules may never have been made. Each is taken as a monomer, though some, such as BH3 and many of Al's, dimerise. Formulas show which atoms are joined, and no multiple bonds.", "method": {"program": "PySCF 2.15.1, in Gaussian basis sets with density fitting. Elements beyond Kr have scalar-relativistic core potentials, and lighter ones no relativity.", "search": "The learned potential OrbMol-v2 searched each molecule's shapes, conformers and spins. It sought the path from random guesses with the bonds half made, and by drawing the free molecules together, and followed each saddle down on both sides. Isomers of one complex are taken to interconvert freely.", "structures": "The lowest few forms of each molecule and the lowest path's saddles were relaxed in ωB97X-D3(BJ), in def2-TZVP with def2-SVP on C and H. So were that path's intermediates, and the reactants' complex and the deepest one where the potential binds them by over 34 kJ/mol, in one whole spin. That functional also gave the harmonic vibrations (by finite differences), the dipoles, the Mayer bond orders and the Hirshfeld charges, whose free atoms are spherical, spin-restricted Hartree–Fock ones.", "energies": "Single points on those structures in def2-TZVPD, with no counterpoise correction. ωB97M-V is the main method, and each molecule has the spin that is lowest in it. Open shells are unrestricted, and so is a singlet saddle, pair's complex or molecule with a partly filled d shell, where ωB97X-D3(BJ) finds that lower. Those states were tested for stability only in that functional, from which the others start. The d⁰ molecules of Cr, Ru and Os were tested too, unless a doubt says otherwise, but are taken as open shells only where all four functionals prefer that by 8 kJ/mol or more, since exact exchange favours it. Other singlet molecules are restricted and untested. r²SCAN has no exact exchange, and usually puts barriers too low. Spin–orbit coupling is left out, but for the levels of free O, OH and halogen atoms, which are from separate first-order PBE0 runs in our DFT code.", "CCSD(T)": "On restricted Hartree–Fock orbitals with a frozen core, in def2-TZVPP, plus MP2's change on going to def2-QZVPP. It isn't extrapolated to a complete basis. Transition metals' outer s and p shells, and the d shells of Ga to Br and In to I, are correlated in these valence bases with no counterpoise correction, which overbinds their saddles and complexes (by up to 26 kJ/mol, or 39%, in a few tests in MP2).", "thermal_terms": "Ideal gases at 1 bar, of rigid rotors with unscaled harmonic vibrations, each in one conformer. The entropy of modes under about 100 cm⁻¹ is damped by Grimme's formula. All the methods share these terms.", "rates": "Transition-state theory from the free reactants over each saddle, with Eckart's tunnelling. That is in series with their meeting, as hard spheres 5 Å across, and with the products' parting, by detailed balance with such a meeting (or for a single product, with its falling apart at kT/h). They're forward rates, in the limit of high pressure, with any complex in a steady state. An error of 10 kJ/mol changes one eightfold at 300 °C. The shared entropies' error can be tenfold too, and isn't in the spread."}, "known_errors": ["Against measurements on small molecules, ωB97M-V missed three of our five marks. Its reaction enthalpies are off by 7 kJ/mol on average (8%) in 27 cases with no transition metal, which passed, and by 20 (24%) in 14 with one, which missed. Its 16 rates of abstraction are off threefold on average, which passed. Its 12 other rates are off twentyfold, and their changes between like cases by 106%, which missed. The worst are its only two of transition metals: Ti(NMe2)4 with NH3 is ten million times too slow, for no known reason, and Fe(CO)4 with H2, which changes spin, 20,000 times too fast. Its 20 activation energies are off by 7 kJ/mol (42%), which missed. In that order CCSD(T), which lacks that Ti case, is off by 6%, 16%, elevenfold, eightfold and 21%. Four more cases have no calculated rate. Nearly all the rates are of silanes and germanes, and none is of Mo, W, Ru, Rh or Ir, nor of an exchange between centres, a silylation, an addition to an oxo or a transfer of O.", "In 47 random cases with a rate, most of them small, a separate search from other random starts gave one over ten times higher in 1 (2%), by 300,000 times, and over ten times lower in 2.", "DFT refines only the potential's lowest saddle for a stage, unless that fails. "], "molecules": {"MoO2F2": {"spin": "singlet", "reacting_bonds": ["Mo–F 1.84 Å, order 0.82"], "charges_e": ["Mo +1.10"], "dipole_D": 0.82, "symmetry_number": 2}, "H2O2": {"spin": "singlet", "reacting_bonds": ["H–O 0.97 Å, order 0.98"], "dipole_D": 1.85, "symmetry_number": 2}, "MoO2(OOH)F": {"spin": "singlet", "reacting_bonds": ["Mo–O 1.92 Å, order 0.81; summed over that group's 2 donor atoms, 1.04"], "charges_e": ["Mo +1.01"], "dipole_D": 2.69, "symmetry_number": 1}, "HF": {"spin": "singlet", "reacting_bonds": ["H–F 0.93 Å, order 0.97"], "dipole_D": 1.9, "symmetry_number": 1}}, "reaction_enthalpy_at_298_K_kJ_mol": {"ωB97M-V": 13.1, "PW6B95-D3(BJ)": 10.8, "PBE0-D3(BJ)": 10.9, "r²SCAN-D4": 6.3, "CCSD(T)": 1.8, "range": "11.3 kJ/mol, 132% of their mean size", "signs": "too near zero to tell"}, "of_which_zero_point_kJ_mol": -4.9, "reaction_entropy_at_298_K_J_mol_K": -17.4, "ωB97M-V_reaction_free_energy_at_1_bar_kJ_mol": {"100 °C": 19.7, "200 °C": 21.2, "300 °C": 22.7, "400 °C": 23.9}, "paths": [{"whole_spin": "singlet", "tries": 200, "path": "The lowest found. A lower one may exist.", "stages": [{"saddle_between": "the reactants' complex and the products' complex, by descents in DFT", "imaginary_mode_cm-1": "561i", "enthalpy_over_the_free_reactants_at_298_K_kJ_mol": {"ωB97M-V": 24.5, "PW6B95-D3(BJ)": 28.2, "PBE0-D3(BJ)": 24.3, "r²SCAN-D4": 7.6, "CCSD(T)": 14.2, "range": "20.6 kJ/mol, 104% of their mean size", "signs": "agree"}, "of_which_zero_point_kJ_mol": -2.3, "entropy_at_298_K_J_mol_K": -169.3, "parting": ["Mo–F 2.17 Å, order 0.41", "H–O 1.20 Å, order 0.50"], "forming": ["Mo–O 2.12 Å, order 0.51; summed over that group's 2 donor atoms, 0.68", "H–F 1.17 Å, order 0.46"], "charge_on_the_first_reactants_atoms_e": -0.1, "structure_Å": "Mo 0.00 0.00 0.00; F -0.85 -0.37 1.96; F -1.70 0.51 -0.49; O 1.00 0.90 -0.98; O 0.24 -1.57 -0.46; O 0.85 1.71 1.67; H 1.61 2.12 1.22; O 1.25 0.32 1.68; H 0.26 -0.10 2.20"}], "lowest_complexes_found": [{"what": "the reactants' complex", "enthalpy_over_the_free_reactants_at_298_K_kJ_mol": {"ωB97M-V": -45.6, "PW6B95-D3(BJ)": -42.2, "PBE0-D3(BJ)": -42.5, "r²SCAN-D4": -51.0, "range": "8.8 kJ/mol, 19% of their mean size", "signs": "agree"}, "entropy_at_298_K_J_mol_K": -158.0, "parting": ["Mo–F 1.88 Å, order 0.76", "H–O 0.97 Å, order 0.94"], "forming": ["Mo–O 2.34 Å, order 0.29; summed over that group's 2 donor atoms, 0.32", "H–F 2.35 Å, order 0.00"], "charge_on_the_first_reactants_atoms_e": -0.14}]}], "rates": {"°C": [100, 200, 300, 400], "log10_rate_constant_cm3_per_molecule_and_s": {"ωB97M-V": [-18.6, -17.8, -17.2, -16.7], "PW6B95-D3(BJ)": [-19.1, -18.2, -17.5, -17.0], "PBE0-D3(BJ)": [-18.6, -17.8, -17.2, -16.7], "r²SCAN-D4": [-16.3, -15.9, -15.6, -15.4], "CCSD(T)": [-17.2, -16.6, -16.2, -15.9], "range": [2.8, 2.3, 1.9, 1.6]}, "ωB97M-V_log10_chance_per_collision": [-9.2, -8.4, -7.9, -7.5], "ωB97M-V_limited_at_300_°C_by": "a saddle", "ωB97M-V_tunnelling_factor_at_the_highest_saddle": [1.2, 1.2, 1.1, 1.1]}, "run_times": ["search over shapes, conformers and spins, with the learned potential OrbMol-v2, 4 runs (2 to 7 atoms): 12 to 26 s each on 4 vCPUs (AMD EPYC).", "ωB97X-D3(BJ) relaxations and vibrations, and single points in four functionals, in PySCF, 2 runs (5 to 7 atoms): 117 to 386 s each on 8 vCPUs (AMD EPYC).", "ωB97X-D3(BJ) relaxations and vibrations, and single points in four functionals, in PySCF, 2 runs (2 to 4 atoms): 10 to 23 s each on 4 vCPUs (AMD EPYC).", "search for a reaction's path, with the learned potential OrbMol-v2, 2 runs (9 atoms): 243 to 342 s each on 16 vCPUs (AMD EPYC).", "ωB97X-D3(BJ) saddle search and vibrations, and single points in four functionals, in PySCF (9 atoms): 1,298 s on 8 vCPUs (AMD EPYC).", "ωB97X-D3(BJ) relaxation of a complex, its vibrations, and single points in four functionals, in PySCF (9 atoms): 613 s on 8 vCPUs (AMD EPYC).", "CCSD(T) in a triple-zeta basis, and MP2 in that and a quadruple-zeta one, in PySCF (9 atoms): 1,072 s on 16 vCPUs (Intel Xeon).", "CCSD(T) in a triple-zeta basis, and MP2 in that and a quadruple-zeta one, in PySCF, 2 runs (5 to 7 atoms): 209 to 652 s each on 8 vCPUs (AMD EPYC).", "CCSD(T) in a triple-zeta basis, and MP2 in that and a quadruple-zeta one, in PySCF, 2 runs (2 to 4 atoms): 4 to 10 s each on 4 vCPUs (AMD EPYC)."]}